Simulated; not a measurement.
{"property": "segregation of a dopant, solute or vacancy to a planar fault", "host": "ZnO", "host_structure": "wurtzite", "fault": "inversion domain boundary of the type IDB* on (1 0 -1 0)", "guest": "S on a site of O, neutral", "series": ["Guests on sites of O at the inversion domain boundary of the type IDB* on (1 0 -1 0) in wurtzite ZnO"], "definition": "A segregation energy is that of the cell with the guest at a site, less that with it at the reference, 7.5 Å from the fault's middle. A negative one means that the fault binds the guest. The two elements change places across the boundary, and one side is shifted by c/2, so that as built no like atoms bond. The record is for this charge alone, which needn't be the stable one.", "method": "r²SCAN, with plane waves and PAW, in a fixed periodic cell of 288 sites, in which the faults lie 17 Å apart and the guest 9.7 Å from its images. The learned potential PET-MAD, which knows no charge, relaxed 24 starts, with the guest or its neighbours pushed off each site. r²SCAN relaxed every atom, from each ideal site, shaken and without symmetry. The plane waves faded out smoothly about a cutoff of 540 eV, with Gaussian smearing of 0.01 eV, and energies are taken to zero width. The k-mesh was 2×2×1, shifted off Γ. The DFT code's search for lower electronic states ran on each final structure, and included magnetic ones. HSE06 and PBEsol repeated the main sites as single points on r²SCAN's structures, at 510 and 510 eV. The structures were scaled by 0.999 for PBEsol, which brings the pure host to that functional's own volume. There is no spin–orbit coupling, and no vibration or temperature. Neighbours are listed out to 2.40 Å, or to 1.22 times the nearest one's distance if that is more.", "known_errors": "No segregation energy has been checked against a measurement. Wider or longer cells moved ten guests' energies by 0.003 eV (3%) on average, and at most by 0.019. A search with about three times the starts, and harder shakes, changed one of 32 cases drawn at random by over 0.01 eV: an interstitial H, by 0.08. None of those guests had a lone pair.", "segregation_energy_on_the_site_nearest_the_fault's_middle_eV": {"r2SCAN": 0.059, "HSE06": 0.072, "PBEsol": 0.06}, "agreement": "The methods agree on the sign. They span 0.013, or 20% of their mean size.", "lowest_site_near_the_fault": {"height_ang": -3.77, "segregation_energy_eV": {"r2SCAN": -0.007, "HSE06": -0.007, "PBEsol": -0.006}}, "sites": [{"height_ang": -0.98, "segregation_energy_eV": {"r2SCAN": 0.059, "HSE06": 0.072, "PBEsol": 0.06}, "r2SCAN": {"without_the_guest": {"neighbours_ang": "2 Zn at 1.952, 1 Zn at 1.969, 1 Zn at 2.029", "bader_charge_e": -1.3}, "neighbours_ang": "2 Zn at 2.228, 1 Zn at 2.248, 1 Zn at 2.327", "move_off_the_site_ang": 0.18, "bader_charge_e": -1.02, "gap_on_a_mesh_that_misses_the_band_edges_eV": 2.08}}, {"height_ang": -1.9, "segregation_energy_eV": {"r2SCAN": 0.031, "HSE06": 0.042, "PBEsol": 0.033}, "r2SCAN": {"without_the_guest": {"neighbours_ang": "2 Zn at 1.951, 1 Zn at 1.976, 1 Zn at 1.981", "bader_charge_e": -1.29}, "neighbours_ang": "2 Zn at 2.218, 1 Zn at 2.251, 1 Zn at 2.256", "move_off_the_site_ang": 0.04, "bader_charge_e": -0.99, "gap_on_a_mesh_that_misses_the_band_edges_eV": 2.1}}, {"height_ang": -3.77, "segregation_energy_eV": {"r2SCAN": -0.007, "HSE06": -0.007, "PBEsol": -0.006}, "r2SCAN": {"without_the_guest": {"neighbours_ang": "2 Zn at 1.969, 2 Zn at 1.977", "bader_charge_e": -1.29}, "neighbours_ang": "2 Zn at 2.236, 2 Zn at 2.253", "move_off_the_site_ang": 0.03, "bader_charge_e": -1.0, "gap_on_a_mesh_that_misses_the_band_edges_eV": 2.1}}, {"height_ang": -4.7, "segregation_energy_eV": {"r2SCAN": 0.005}, "r2SCAN": {"without_the_guest": {"neighbours_ang": "3 Zn at 1.970, 1 Zn at 1.979", "bader_charge_e": -1.29}, "neighbours_ang": "2 Zn at 2.236, 1 Zn at 2.244, 1 Zn at 2.256", "move_off_the_site_ang": 0.04, "bader_charge_e": -1.0, "gap_on_a_mesh_that_misses_the_band_edges_eV": 2.11}}, {"height_ang": -6.57, "segregation_energy_eV": {"r2SCAN": -0.002}, "r2SCAN": {"without_the_guest": {"neighbours_ang": "3 Zn at 1.971, 1 Zn at 1.978", "bader_charge_e": -1.29}, "neighbours_ang": "2 Zn at 2.237, 1 Zn at 2.245, 1 Zn at 2.256", "move_off_the_site_ang": 0.03, "bader_charge_e": -1.0, "gap_on_a_mesh_that_misses_the_band_edges_eV": 2.1}}, {"height_ang": -7.5, "role": "the reference", "stands_at_eV": 0.0, "r2SCAN": {"without_the_guest": {"neighbours_ang": "3 Zn at 1.970, 1 Zn at 1.979", "bader_charge_e": -1.29}, "neighbours_ang": "2 Zn at 2.237, 1 Zn at 2.244, 1 Zn at 2.256", "move_off_the_site_ang": 0.04, "bader_charge_e": -1.0, "gap_on_a_mesh_that_misses_the_band_edges_eV": 2.11}}], "relaxation_volume_at_the_reference_from_the_cell's_pressure_r2SCAN_ang3": 11.9, "clean_fault_r2SCAN": {"energy_mJ_per_m2": 167, "expansion_along_the_normal_ang": 0.059, "volume_for_each_site_ang3": 11.85}, "perfect_crystal_r2SCAN": {"space_group": "P6_3mc (186)", "unstrained_cell_to_which_the_indices_refer": {"a_ang": 3.236, "b_ang": 3.236, "c_ang": 5.212, "alpha": 90.0, "beta": 90.0, "gamma": 120.0}, "bulk_modulus_at_fixed_shape_and_sites_GPa": 150, "unstrained_gap_eV": 1.26}, "structures_r2SCAN": {"about": "The atoms are those nearest the guest, in Å from it, with z along the fault's normal.", "cell_ang": [[9.707, 0.0, 0.0], [0.0, 10.423, 0.0], [0.0, 0.0, 33.743]], "at_a_height_of_-0.98_ang": ["S 0.000 0.000 0.000", "Zn -1.846 -0.554 -1.117", "Zn 1.846 -0.554 -1.117", "Zn 0.000 0.347 2.221", "Zn 0.000 2.327 -0.008", "Zn 0.000 -2.947 -0.084", "O 0.000 2.349 1.979", "O -1.672 -2.520 -1.046", "O 1.672 -2.520 -1.046", "O 3.290 0.175 -0.053", "O -3.290 0.175 -0.053", "O -1.663 0.161 -2.927", "O 1.663 0.161 -2.927", "O -1.660 -0.356 2.937", "O 1.660 -0.356 2.937", "O -1.622 2.835 -0.981", "O 1.622 2.835 -0.981", "O 0.000 -2.956 1.898"], "at_the_reference": ["S 0.000 0.000 0.000", "Zn 1.811 -0.741 1.083", "Zn -1.811 -0.741 1.083", "Zn 0.000 -0.740 -2.118", "Zn 0.000 2.256 0.014", "Zn 0.000 -3.191 0.012", "O 3.285 -0.015 0.019", "O -3.285 -0.015 0.019", "O 0.000 2.683 -1.905", "O 1.655 2.685 0.980", "O -1.655 2.685 0.980", "O 0.000 -2.700 -1.911", "O 1.657 -2.701 0.987", "O -1.657 -2.701 0.987", "O 1.652 -0.020 -2.884", "O -1.652 -0.021 -2.884", "O 1.664 -0.020 2.898", "O -1.665 -0.019 2.899"]}, "run_times": ["r²SCAN relaxation of the perfect crystal, in the DFT code (4 atoms): 13 s on 8 vCPUs (AMD EPYC).", "a search of a boundary's structures on the learned potential PET-MAD (48 atoms): 48 s on 16 vCPUs (Intel Xeon).", "r²SCAN relaxation of a fault, with single points of it and of the perfect crystal, in the DFT code (48 atoms): 242 s on 16 vCPUs (AMD EPYC).", "a search of a guest's sites and forms on the learned potential PET-MAD (288 atoms): 225 s on 16 vCPUs (Intel Xeon).", "r²SCAN runs of the wide cell without a guest, in the DFT code, 2 runs (288 atoms): 24 to 182 s each on 16 vCPUs (AMD EPYC).", "r²SCAN relaxation and single point of a guest at one site, in the DFT code, 6 runs (288 atoms): 615 to 1,692 s each on 16 vCPUs (AMD EPYC, Intel Xeon).", "HSE06 single points on r²SCAN's structures, in the DFT code (288 atoms): 152 s on one H100.", "PBEsol search for the perfect crystal's volume, in the DFT code (4 atoms): 4 s on 8 vCPUs (AMD EPYC).", "PBEsol single points on r²SCAN's structures, in the DFT code, 4 runs (288 atoms): 356 to 1,511 s each on 16 vCPUs (AMD EPYC 9R45, Intel Xeon)."]}